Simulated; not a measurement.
{"material": "Im-3m Ta(110) on I4/mmm Sr₂TiO₄(001)", "family": "metals on semiconductors and insulators", "design": {"substrate": "Sr2TiO4", "film": "Ta", "fit": 1}, "method": "One abrupt interface between two stoichiometric slabs in vacuum, at 0 K, with the film strained to the substrate. Indices are on the axes of each space group's standard setting. Each crystal was relaxed beforehand in r²SCAN+rVV10 in VASP. The learned potential PET-MAD ranked its faces and endings, and with D3 chose the arrangement, and but for magnetic metals and some other magnets set the film's thinning and inner displacements and each slab's far face, which DFT holds as they are. r²SCAN+rVV10 in our DFT code (PAW, 480 eV, dipole correction) relaxed up to 6 Å on each side of the interface, and the same atoms of each slab alone, for up to three pairs of endings. The values are those of the pair with the highest work of separation less the cost of its two cuts, which is the potential's less what the bare slabs gain in DFT. Band edges are those of the unstrained bulk crystals in HSE06, plus any spin–orbit shift from r²SCAN in VASP, lined up by the atoms' potentials in each slab's middle, and followed to the interface along any field there.", "check_against_measurements": {"summary": "The barriers were compared with published measurements on 249 pairs, whatever face was measured and with a pair's two barriers related by its measured gap, and were 0.45 eV off for electrons and 0.53 for holes (root mean square), with the largest misses on wide gaps. Their differences between two substrates under one metal beat predicting none, though for electrons only narrowly without the gaps of over 5 eV, but those between two metals on one substrate didn't: they were 0.44 eV off against 0.38, though 70% of those measured at 0.2 eV or more had the right sign. The works were compared with those of 62 pairs, mostly from liquid drops on ceramics or glass and then raised by 28% (the median by which the solid metals' calculated surface energies exceed their liquids' measured surface tensions), and were 0.76 J/m² too high on average, most of all on nitrides, SiC and diamond, and their differences were worse than predicting none (1.04 against 0.54 J/m²). The dipole is unchecked. Where two metals' barriers were calculated to differ by 0.65 eV or more, the measured difference was typically a third of that, so a ranking of metals is the calculation's, and may not hold in real contacts. The 25 electron barriers that were calculated at 0.6 eV or less, with 1.5 eV or more for holes, were 0.5 eV too low on average. About a fifth of the library was added after this comparison: most of its magnets, ordered alloys and semimetals, every crystal of over 24 atoms, and those with Pr, Nd or a noble gas. Eleven electron barriers with those metals, seven of them Cr's, were then 0.77 eV off, or 0.43 without Cr on BN, which was 2.2 eV too low. Three more were stopped unfinished.", "properties": {"electron barrier": {"bar": "missed, with an error in a change of substrate of 0.63 eV, against a bar of 0.40 and 1.31 for predicting no change", "least_change_taken_as_resolved": "0.65 eV"}, "hole barrier": {"bar": "missed, with an error in a change of substrate of 0.80 eV, against a bar of 0.40 and 1.71 for predicting no change", "least_change_taken_as_resolved": "0.8 eV"}}, "failed": {"a barrier's change between two metals on one substrate": "an error of 0.44 eV, against a bar of 0.40 and 0.38 for predicting no change", "work of separation": "an error in a change of 1.04 J/m², against a bar of 0.45 and 0.54 for predicting no change"}}, "known_limit": "Against measurements of liquid metals on crystals with a gap, this method's works of separation did worse than predicting no change. They are those of ideal, clean faces, and can be many times the measured ones, above all on diamond, SiC and nitrides. Our DFT code often warns that a k-mesh, which is shifted off Γ, lacks the crystal's symmetry. For 107 bulk crystals with that warning, the HSE06 gaps were within 0.1 eV of VASP's. Its effect on the slabs is untested.", "warnings": ["Nothing tests how far the two crystals would react in time, or whether this interface could be grown. Other faces, endings or oxygen contents can give very different values."], "caution": "Some of these results are doubtful; see the notes after them.", "substrate": {"formula": "Sr2TiO4", "space_group": "I4/mmm", "lattice_lengths_A": [3.881, 3.881, 12.579], "face": "(001)", "cells_in_the_ending": 1, "outer_planes_before_relaxing": "SrO, TiO₂ at 2.0 Å", "on_the_relaxed_bare_face": "each element's outermost atom lies at a depth of 0.0 Å for O, 0.2 Å for Sr and 1.9 Å for Ti", "hse06_gap_eV": 3.53, "r2scan_rvv10_gap_without_spin_orbit_coupling_eV": 2.43, "spin_orbit_coupling_included": true, "bare_ionisation_energy_eV": 4.86, "bare_electron_affinity_eV": 1.32}, "film": {"formula": "Ta", "space_group": "Im-3m", "lattice_lengths_A": [3.294, 3.294, 3.294], "face": "(110)", "cells_in_the_ending": 1, "outer_planes_before_relaxing": "Ta, Ta at 2.3 Å", "note": "The lattice lengths are the unstrained crystal's, and the bare levels the strained film's.", "bare_work_function_eV": 4.94}, "fit": "6 cells of Ta(110) on 3 of Sr₂TiO₄(001), with [1-1-1] along [1-10], in 45.2 Å² and 93 atoms; the film is strained by +2.0% and −3.8% in the plane and +0.9% along its normal", "values": {"electron_barrier_eV": -0.09, "hole_barrier_eV": 3.63, "work_of_separation_J_per_m2": 1.77, "shortest_distance_across_A": 2.0, "interface_dipole_eV": 3.71}, "standard_errors": {"electron_barrier_eV": 0.2, "hole_barrier_eV": 0.2, "interface_dipole_eV": 0.2}, "definitions": {"electron_barrier_eV": "The substrate's conduction edge less the Fermi level.", "hole_barrier_eV": "The Fermi level less the substrate's valence edge.", "work_of_separation_J_per_m2": "The energy to part the interface into two relaxed slabs, with the film still strained.", "shortest_distance_across_A": "The shortest distance between an atom of the substrate and one of the film.", "interface_dipole_eV": "How far joining raises the film's levels against the substrate's, from where a common vacuum level puts them.", "standard_errors": "Rough allowances for tied endings, a field in a slab, charge in r²SCAN's bands or a semimetal's gap on the k-mesh. They aren't statistical, and leave out the method's own error."}, "search": ["the learned potential PET-MAD, with D3's dispersion, relaxed 32 placings, and has a work of separation of 1.98 J/m² for this one", "Sr₂TiO₄ ends, before relaxing and in one cell of its face, in SrO, TiO₂ at 2.0 Å"], "other_endings": [], "bonding": "shortest distance across 2.00 Å (Ta–O, the film's atom first); contacts within 1.17 times their covalent radii and 0.7 Å of both atoms' shortest: Ta–O 6.6 per nm² at 2.00–2.01 Å, Ta–Sr 6.6 per nm² at 3.14–3.19 Å", "structure": {"cell_A": [[3.881, 3.881, 0.0], [-7.763, 3.881, 0.0], [0.0, 0.0, 43.2]], "symbols": "O Sr Ti O O Sr O O Sr Ti O O Sr O O Sr Ti O O Sr O O Sr Ti O O Sr O O Sr Ti O O Sr O O Sr Ti O O Sr O O Sr Ti O O Sr O O Sr Ti O O Sr O O Sr Ti O O Sr O Ta Ta Ta Ta Ta Ta Ta Ta Ta Ta Ta Ta Ta Ta Ta Ta Ta Ta Ta Ta Ta Ta Ta Ta Ta Ta Ta Ta Ta Ta", "substrate_atoms": 63, "positions_from_the_learned_potential_A": [[-3.89, 3.88, 7.39], [-1.94, 5.83, 7.56], [-3.88, 3.89, 9.33], [-1.94, 3.88, 9.34], [-3.88, 5.82, 9.34], [-1.94, 5.82, 11.19], [-3.89, 3.88, 11.34], [-1.94, 5.82, 13.65], [-3.88, 3.88, 13.81], [-1.94, 5.82, 15.64], [-3.88, 5.82, 15.64], [-1.94, 3.88, 15.64], [-3.88, 3.88, 17.48], [-1.94, 5.82, 17.63], [-3.9, 3.86, 19.97], [-1.92, 5.83, 20.08], [-3.85, 3.9, 21.88], [-1.93, 3.9, 21.93], [-3.88, 5.82, 21.9], [-1.88, 5.86, 23.67], [-3.69, 4.05, 24.07], [3.87, 3.88, 7.39], [1.95, 1.95, 7.56], [0.0, 0.0, 9.33], [-5.83, 3.88, 9.34], [-0.0, 1.94, 9.34], [1.94, 1.94, 11.19], [3.88, 3.88, 11.34], [1.94, 1.94, 13.65], [-7.76, 3.88, 13.81], [1.94, 1.94, 15.64], [0.0, 1.94, 15.64], [-5.82, 3.88, 15.64], [0.0, 0.0, 17.48], [1.94, 1.94, 17.63], [-7.74, 3.9, 19.98], [1.93, 1.93, 20.08], [3.86, 3.86, 21.89], [-5.82, 3.88, 22.02], [-0.02, 1.93, 21.99], [1.89, 1.9, 23.67], [3.7, 3.71, 24.07], [-0.01, 3.88, 7.39], [-1.94, 1.95, 7.56], [0.0, 3.89, 9.33], [1.94, 3.88, 9.34], [-0.0, 5.82, 9.34], [-1.94, 1.94, 11.19], [-0.0, 3.88, 11.34], [-1.94, 1.94, 13.65], [0.0, 3.88, 13.81], [-1.94, 1.94, 15.64], [-3.88, 1.94, 15.64], [1.94, 3.88, 15.64], [0.0, 3.88, 17.48], [-1.94, 1.94, 17.63], [0.01, 3.88, 19.98], [-1.94, 1.94, 20.08], [0.0, 3.88, 21.91], [1.94, 3.86, 21.93], [-3.85, 1.95, 21.99], [-1.94, 1.94, 23.7], [0.0, 3.88, 24.05], [3.23, 3.24, 35.81], [-2.91, 6.79, 33.58], [-4.53, 7.11, 31.21], [-2.96, 6.85, 28.9], [-4.22, 7.36, 26.04], [1.29, 1.3, 35.81], [-4.85, 4.85, 33.58], [-6.47, 5.17, 31.21], [-4.8, 4.79, 28.9], [-6.26, 5.36, 26.78], [-5.18, 2.59, 35.81], [-3.56, 2.27, 33.58], [-1.29, 6.47, 31.21], [-3.6, 2.23, 28.87], [-1.49, 6.29, 26.78], [-0.0, 3.88, 35.81], [1.62, 3.56, 33.58], [0.0, 3.88, 31.21], [1.66, 3.58, 28.79], [0.0, 3.88, 26.07], [-3.24, 4.53, 35.81], [-1.62, 4.21, 33.58], [-3.23, 4.53, 31.21], [-1.65, 4.18, 28.79], [-3.52, 4.28, 26.05], [-1.94, 1.94, 35.81], [-0.32, 1.62, 33.58], [-1.94, 1.94, 31.21], [-0.28, 1.65, 28.87], [-1.94, 1.94, 26.8]], "relaxed_positions_A": [[-3.89, 3.88, 7.39], [-1.94, 5.83, 7.56], [-3.88, 3.89, 9.33], [-1.94, 3.88, 9.34], [-3.88, 5.82, 9.34], [-1.94, 5.82, 11.19], [-3.89, 3.88, 11.34], [-1.94, 5.82, 13.65], [-3.88, 3.88, 13.81], [-1.94, 5.82, 15.64], [-3.88, 5.82, 15.64], [-1.94, 3.88, 15.64], [-3.88, 3.88, 17.48], [-1.94, 5.82, 17.63], [-3.9, 3.86, 19.95], [-1.92, 5.83, 20.1], [-3.85, 3.9, 21.85], [-1.93, 3.9, 21.91], [-3.88, 5.82, 21.89], [-1.89, 5.87, 23.66], [-3.7, 4.05, 24.07], [3.87, 3.88, 7.39], [1.95, 1.95, 7.56], [0.0, 0.0, 9.33], [-5.83, 3.88, 9.34], [-0.0, 1.94, 9.34], [1.94, 1.94, 11.19], [3.88, 3.88, 11.34], [1.94, 1.94, 13.65], [-7.76, 3.88, 13.81], [1.94, 1.94, 15.64], [0.0, 1.94, 15.64], [-5.82, 3.88, 15.64], [0.0, 0.0, 17.48], [1.94, 1.94, 17.63], [-7.74, 3.9, 19.95], [1.92, 1.93, 20.1], [3.86, 3.86, 21.85], [-5.82, 3.88, 22.0], [-0.02, 1.93, 21.98], [1.89, 1.89, 23.67], [3.71, 3.71, 24.07], [-0.01, 3.88, 7.39], [-1.94, 1.95, 7.56], [0.0, 3.89, 9.33], [1.94, 3.88, 9.34], [-0.0, 5.82, 9.34], [-1.94, 1.94, 11.19], [-0.0, 3.88, 11.34], [-1.94, 1.94, 13.65], [0.0, 3.88, 13.81], [-1.94, 1.94, 15.64], [-3.88, 1.94, 15.64], [1.94, 3.88, 15.64], [0.0, 3.88, 17.48], [-1.94, 1.94, 17.63], [0.0, 3.88, 19.96], [-1.94, 1.94, 20.1], [0.0, 3.88, 21.88], [1.93, 3.86, 21.92], [-3.85, 1.96, 21.98], [-1.94, 1.94, 23.69], [0.0, 3.88, 24.04], [3.23, 3.24, 35.87], [-2.91, 6.79, 33.65], [-4.53, 7.11, 31.27], [-2.97, 6.85, 28.92], [-4.23, 7.38, 26.05], [1.29, 1.29, 35.87], [-4.85, 4.85, 33.65], [-6.47, 5.17, 31.27], [-4.79, 4.8, 28.92], [-6.24, 5.39, 26.81], [-5.18, 2.59, 35.87], [-3.56, 2.27, 33.65], [-1.29, 6.47, 31.27], [-3.6, 2.23, 28.93], [-1.52, 6.26, 26.81], [-0.0, 3.88, 35.87], [1.62, 3.56, 33.65], [0.0, 3.88, 31.27], [1.66, 3.59, 28.78], [-0.0, 3.88, 26.05], [-3.23, 4.53, 35.87], [-1.61, 4.21, 33.65], [-3.23, 4.53, 31.27], [-1.65, 4.17, 28.78], [-3.53, 4.26, 26.05], [-1.94, 1.94, 35.87], [-0.32, 1.62, 33.65], [-1.94, 1.94, 31.27], [-0.28, 1.65, 28.93], [-1.94, 1.94, 26.83]], "largest_force_eV_per_A": 0.038}, "notes_on_the_results": {"warnings": ["The Fermi level has reached r²SCAN's own conduction band, whose carriers hold it back, so the barriers are less sure. The edges are read just behind the relaxed atoms.", "A negative barrier's size isn't reliable, since the edges were corrected after the charge had settled, and the k-mesh misses the band's extremum. It means that there is little or no barrier, and that the other is about the gap."]}, "run_times": ["structure search with the learned potential PET-MAD and D3 (93 atoms): 115 s on 16 vCPUs (AMD EPYC).", "r²SCAN+rVV10 potentials and edges of a bulk crystal in our DFT code (7 atoms): 4 s on 16 vCPUs (AMD EPYC).", "HSE06 band edges of a bulk crystal in our DFT code (7 atoms): 5 s on 16 vCPUs (AMD EPYC).", "r²SCAN+rVV10 relaxation of a slab in our DFT code, 3 runs (30 to 93 atoms): 43 to 307 s each on 16 vCPUs (Intel Xeon).", "r²SCAN+rVV10 single point of a slab in our DFT code, 3 runs (30 to 93 atoms): 46 to 198 s each on 16 vCPUs (Intel Xeon)."]}